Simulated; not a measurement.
{"material": "Fd-3m Bi₂Ir₂O₇(111) on R-3m RbLuSe₂(0001)", "family": "metals on semiconductors and insulators", "design": {"substrate": "RbLuSe2", "film": "Bi2Ir2O7", "fit": 1}, "method": "One abrupt interface between two stoichiometric slabs in vacuum, at 0 K, with the film strained to the substrate. Indices are on the axes of each space group's standard setting. Each crystal was relaxed beforehand in r²SCAN+rVV10 in VASP. The learned potential PET-MAD ranked its faces and endings, and with D3 chose the arrangement, and but for magnetic metals and some other magnets set the film's thinning and inner displacements and each slab's far face, which DFT holds as they are. r²SCAN+rVV10 in our DFT code (PAW, 480 eV, dipole correction) relaxed up to 6 Å on each side of the interface, and the same atoms of each slab alone, for up to three pairs of endings. The values are those of the pair with the highest work of separation less the cost of its two cuts, which is the potential's less what the bare slabs gain in DFT. Band edges are those of the unstrained bulk crystals in HSE06, plus any spin–orbit shift from r²SCAN in VASP, lined up by the atoms' potentials in each slab's middle, and followed to the interface along any field there.", "check_against_measurements": {"summary": "The barriers were compared with published measurements on 249 pairs, whatever face was measured and with a pair's two barriers related by its measured gap, and were 0.45 eV off for electrons and 0.53 for holes (root mean square), with the largest misses on wide gaps. Their differences between two substrates under one metal beat predicting none, though for electrons only narrowly without the gaps of over 5 eV, but those between two metals on one substrate didn't: they were 0.44 eV off against 0.38, though 70% of those measured at 0.2 eV or more had the right sign. The works were compared with those of 62 pairs, mostly from liquid drops on ceramics or glass and then raised by 28% (the median by which the solid metals' calculated surface energies exceed their liquids' measured surface tensions), and were 0.76 J/m² too high on average, most of all on nitrides, SiC and diamond, and their differences were worse than predicting none (1.04 against 0.54 J/m²). The dipole is unchecked. Where two metals' barriers were calculated to differ by 0.65 eV or more, the measured difference was typically a third of that, so a ranking of metals is the calculation's, and may not hold in real contacts. The 25 electron barriers that were calculated at 0.6 eV or less, with 1.5 eV or more for holes, were 0.5 eV too low on average. About a fifth of the library was added after this comparison: most of its magnets, ordered alloys and semimetals, every crystal of over 24 atoms, and those with Pr, Nd or a noble gas. Eleven electron barriers with those metals, seven of them Cr's, were then 0.77 eV off, or 0.43 without Cr on BN, which was 2.2 eV too low. Three more were stopped unfinished.", "properties": {"electron barrier": {"bar": "missed, with an error in a change of substrate of 0.63 eV, against a bar of 0.40 and 1.31 for predicting no change", "least_change_taken_as_resolved": "0.65 eV"}, "hole barrier": {"bar": "missed, with an error in a change of substrate of 0.80 eV, against a bar of 0.40 and 1.71 for predicting no change", "least_change_taken_as_resolved": "0.8 eV"}}, "failed": {"a barrier's change between two metals on one substrate": "an error of 0.44 eV, against a bar of 0.40 and 0.38 for predicting no change", "work of separation": "an error in a change of 1.04 J/m², against a bar of 0.45 and 0.54 for predicting no change"}}, "known_limit": "Against measurements of liquid metals on crystals with a gap, this method's works of separation did worse than predicting no change. They are those of ideal, clean faces, and can be many times the measured ones, above all on diamond, SiC and nitrides. Where our DFT code holds a lanthanide's 4f shell in the core, it uses pslibrary's PAW files with an added f projector. That projector was set by agreement with VASP, so a repeat in VASP isn't wholly independent.", "warnings": ["The 4f electrons of Lu are held in the core, as for a trivalent atom, by pslibrary's PAW files with an added f projector that was set by agreement with VASP.", "Nothing tests how far the two crystals would react in time, or whether this interface could be grown. Other faces, endings or oxygen contents can give very different values."], "caution": "Some of these results are doubtful; see the notes after them.", "substrate": {"formula": "RbLuSe2", "space_group": "R-3m", "lattice_lengths_A": [4.111, 4.111, 23.668], "face": "(0001)", "cells_in_the_ending": 2, "outer_planes_before_relaxing": "Rb, Se₂ at 2.4 Å", "on_the_relaxed_bare_face": "each element's outermost atom lies at a depth of 0.0 Å for Rb, 2.1 Å for Se and 3.7 Å for Lu", "hse06_gap_eV": 2.65, "r2scan_rvv10_gap_without_spin_orbit_coupling_eV": 2.34, "spin_orbit_coupling_included": true, "bare_ionisation_energy_eV": 1.55, "bare_electron_affinity_eV": -1.1}, "film": {"formula": "Bi2Ir2O7", "space_group": "Fd-3m", "lattice_lengths_A": [10.308, 10.308, 10.308], "face": "(111)", "cells_in_the_ending": 1, "outer_planes_before_relaxing": "O₄, Bi₃Ir at 1.0 Å, O₄ at 1.9 Å", "on_the_relaxed_bare_face": "each element's outermost atom lies at a depth of 0.0 Å for O, 0.9 Å for Bi and 1.0 Å for Ir", "note": "The lattice lengths are the unstrained crystal's, and the bare levels the strained film's.", "bare_work_function_eV": 5.81}, "fit": "2 cells of Bi₂Ir₂O₇(111) on 6 of RbLuSe₂(0001), with [10-1] along [1-100], in 87.8 Å² and 160 atoms; the film is strained by −2.3% and −2.3% in the plane and +2.0% along its normal", "values": {"electron_barrier_eV": 2.66, "hole_barrier_eV": -0.0, "work_of_separation_J_per_m2": 0.67, "shortest_distance_across_A": 2.76, "interface_dipole_eV": 4.26}, "standard_errors": {"electron_barrier_eV": 0.2, "hole_barrier_eV": 0.2, "interface_dipole_eV": 0.2}, "definitions": {"electron_barrier_eV": "The substrate's conduction edge less the Fermi level.", "hole_barrier_eV": "The Fermi level less the substrate's valence edge.", "work_of_separation_J_per_m2": "The energy to part the interface into two relaxed slabs, with the film still strained.", "shortest_distance_across_A": "The shortest distance between an atom of the substrate and one of the film.", "interface_dipole_eV": "How far joining raises the film's levels against the substrate's, from where a common vacuum level puts them.", "standard_errors": "Rough allowances for tied endings, a field in a slab, charge in r²SCAN's bands or a semimetal's gap on the k-mesh. They aren't statistical, and leave out the method's own error."}, "search": ["the learned potential PET-MAD, with D3's dispersion, relaxed 32 placings of 2 pairs of endings, and has a work of separation of 0.87 J/m² for this one", "RbLuSe₂(0001) is made neutral by a partly filled outer plane, and ends, before relaxing and in 2 cells of its face, in Rb, Se₂ at 2.4 Å", "Bi₂Ir₂O₇ ends, before relaxing and in one cell of its face, in O₄, Bi₃Ir at 1.0 Å, O₄ at 1.9 Å"], "other_endings": ["in the same DFT with Bi₂Ir₂O₇ ending in O₃, BiIr₃ at 0.5 Å, O₃ at 1.0 Å, O₄ at 2.5 Å, which ranks 0.35 J/m² behind: electron barrier 2.63 eV, hole barrier 0.03 eV, dipole +2.45 eV and work of separation 0.31 J/m², with a bare work function of 3.97 eV for Bi₂Ir₂O₇ and O–Rb nearest across (its joined cell's furthest atom, of Rb, moved 0.36 Å; less sure, for charge in r²SCAN's own bands, states deep in a bare slab's gap and a rearranged bare slab)"], "bonding": "shortest distance across 2.76 Å (O–Rb, the film's atom first); contacts within 1.17 times their covalent radii and 0.7 Å of both atoms' shortest: O–Rb 8.0 per nm² at 2.76–3.23 Å, Ir–Rb 1.1 per nm² at 3.34 Å", "structure": {"cell_A": [[-6.166, -3.56, 0.0], [6.166, -10.681, 0.0], [0.0, 0.0, 50.4]], "symbols": "Rb Se Se Lu Lu Se Se Rb Rb Se Se Lu Lu Se Se Rb Rb Se Se Lu Lu Se Se Rb Rb Se Se Lu Lu Se Se Rb Rb Se Se Lu Lu Se Se Rb Rb Se Se Lu Lu Se Se Rb Rb Se Se Lu Lu Se Se Rb Rb Se Se Lu Lu Se Se Rb Rb Se Se Lu Lu Se Se Rb O O O Bi Ir Ir Ir O O O O O O O Bi Bi Bi Ir O O O O O O O Bi Ir Ir Ir O O O O O O O Bi Bi Bi Ir O O O O O O O Bi Ir Ir Ir O O O O O O O Bi Bi Bi Ir O O O O O O O Bi Ir Ir Ir O O O O O O O Bi Bi Bi Ir O O O O", "substrate_atoms": 72, "positions_from_the_learned_potential_A": [[-0.02, -7.14, 7.08], [-2.07, -8.31, 9.21], [0.01, -4.74, 9.21], [2.07, -5.93, 10.74], [-2.08, -5.94, 10.75], [0.0, -7.12, 12.29], [2.05, -3.56, 12.3], [-0.0, -4.75, 14.65], [-2.06, -8.31, 14.65], [-2.06, -5.93, 17.07], [2.06, -5.93, 17.07], [-4.11, -7.12, 18.6], [-0.0, -7.12, 18.6], [-0.0, -4.75, 20.12], [-2.06, -8.31, 20.12], [2.06, -5.93, 22.54], [-2.06, -5.93, 22.54], [-0.0, -7.11, 24.83], [2.04, -3.55, 24.84], [-2.07, -8.32, 26.39], [-0.01, -4.74, 26.47], [2.06, -5.94, 27.88], [-2.06, -5.98, 27.93], [-2.11, -8.55, 30.38], [-2.08, -3.57, 7.08], [-4.13, -4.75, 9.21], [4.12, -11.86, 9.21], [0.01, -2.37, 10.74], [2.03, -13.06, 10.75], [-2.05, -3.56, 12.29], [6.16, -10.68, 12.3], [-2.06, -1.19, 14.65], [-4.11, -4.75, 14.65], [-4.11, -2.37, 17.07], [0.0, -2.37, 17.07], [-6.17, -3.56, 18.6], [-2.06, -3.56, 18.6], [-2.06, -1.19, 20.12], [-4.11, -4.75, 20.12], [-0.0, -2.37, 22.54], [-4.11, -2.37, 22.54], [-2.07, -3.57, 24.85], [-6.15, -3.56, 24.83], [-4.13, -4.77, 26.46], [-2.03, -1.18, 26.43], [-0.02, -2.36, 27.93], [2.04, -13.03, 27.89], [-2.3, -3.64, 30.29], [2.03, -10.7, 7.08], [-0.02, -11.87, 9.21], [2.07, -8.3, 9.21], [4.12, -9.49, 10.74], [-0.02, -9.5, 10.75], [2.06, -10.68, 12.29], [4.1, -7.12, 12.3], [2.06, -8.31, 14.65], [-0.0, -11.87, 14.65], [-0.0, -9.49, 17.07], [4.11, -9.49, 17.07], [-2.06, -10.68, 18.6], [2.06, -10.68, 18.6], [2.06, -8.31, 20.12], [-0.0, -11.87, 20.12], [4.11, -9.49, 22.54], [-0.0, -9.49, 22.54], [2.06, -10.68, 24.82], [-2.05, -10.68, 24.81], [-0.0, -11.85, 26.42], [2.06, -8.3, 26.42], [4.14, -9.47, 27.87], [0.01, -9.49, 27.9], [2.28, -10.55, 30.26], [-3.25, -6.63, 43.31], [-3.25, -3.75, 43.31], [0.43, -1.63, 43.32], [-2.04, -8.75, 43.05], [1.09, -3.35, 42.7], [-2.09, -5.19, 42.7], [1.09, -7.03, 42.7], [-0.85, -3.67, 42.26], [-0.85, -6.71, 42.25], [1.79, -5.19, 42.27], [1.23, -3.13, 40.76], [-4.94, -3.69, 40.76], [-2.34, -5.19, 40.76], [-2.03, -8.75, 40.95], [-1.02, -7.01, 39.79], [2.14, -5.19, 39.78], [-1.02, -3.37, 39.78], [-4.07, -5.19, 39.77], [0.03, -5.19, 39.08], [-3.22, -3.72, 38.71], [-3.22, -6.67, 38.72], [0.39, -1.63, 38.71], [-1.17, -3.11, 37.24], [-1.17, -7.27, 37.25], [2.44, -5.19, 37.26], [0.06, -5.19, 36.7], [-3.05, -3.41, 36.73], [0.04, -1.63, 36.73], [-3.05, -6.97, 36.74], [-4.93, -3.72, 36.21], [1.24, -3.1, 36.2], [-2.36, -5.19, 36.22], [-2.9, -3.1, 34.77], [-2.88, -7.29, 34.79], [-0.33, -1.63, 34.77], [0.12, -5.16, 34.52], [1.07, -3.33, 33.62], [-2.05, -5.24, 33.72], [1.17, -6.96, 33.61], [-2.01, -8.74, 33.76], [-3.95, -5.13, 32.55], [-1.17, -7.22, 32.78], [-1.14, -3.18, 32.79], [2.41, -5.18, 32.74], [2.92, -10.19, 43.31], [2.92, -7.31, 43.31], [0.43, -8.75, 43.32], [-2.04, -1.63, 43.05], [1.09, -10.47, 42.7], [4.08, -8.75, 42.7], [-5.08, -3.47, 42.7], [-0.85, -10.79, 42.26], [5.32, -10.27, 42.25], [1.79, -12.31, 42.27], [1.23, -10.25, 40.76], [1.23, -7.25, 40.76], [3.82, -8.75, 40.76], [-2.03, -1.63, 40.95], [5.15, -10.57, 39.79], [2.14, -12.31, 39.78], [-1.02, -10.49, 39.78], [2.09, -8.75, 39.77], [0.03, -12.31, 39.08], [2.94, -7.28, 38.71], [2.94, -10.23, 38.72], [0.39, -8.75, 38.71], [-1.16, -10.23, 37.25], [5.0, -10.83, 37.24], [2.44, -12.32, 37.25], [0.03, -12.33, 36.7], [3.12, -6.97, 36.73], [0.04, -8.75, 36.74], [3.12, -10.53, 36.73], [1.24, -7.28, 36.2], [1.24, -10.22, 36.2], [3.79, -8.76, 36.2], [3.28, -6.65, 34.77], [3.31, -10.84, 34.76], [-0.31, -8.76, 34.78], [0.03, -12.34, 34.52], [0.97, -10.44, 33.71], [4.1, -8.87, 33.63], [-5.01, -3.42, 33.59], [-2.02, -1.64, 33.73], [2.08, -8.81, 32.58], [4.96, -10.81, 32.71], [-1.13, -10.21, 32.74], [2.42, -12.36, 32.7]], "relaxed_positions_A": [[-0.02, -7.14, 7.08], [-2.07, -8.31, 9.21], [0.01, -4.74, 9.21], [2.07, -5.93, 10.74], [-2.08, -5.94, 10.75], [0.0, -7.12, 12.29], [2.05, -3.56, 12.3], [0.0, -4.75, 14.65], [-2.06, -8.31, 14.65], [-2.06, -5.93, 17.07], [2.06, -5.93, 17.07], [-4.11, -7.12, 18.6], [0.0, -7.12, 18.6], [0.0, -4.75, 20.12], [-2.06, -8.31, 20.12], [2.06, -5.93, 22.54], [-2.06, -5.93, 22.54], [-0.0, -7.11, 24.94], [2.04, -3.56, 24.95], [-2.06, -8.31, 26.45], [-0.0, -4.75, 26.53], [2.06, -5.95, 27.95], [-2.06, -5.98, 27.98], [-2.08, -8.54, 30.44], [-2.08, -3.57, 7.08], [-4.13, -4.75, 9.21], [4.12, -11.86, 9.21], [0.01, -2.37, 10.74], [2.03, -13.06, 10.75], [-2.05, -3.56, 12.29], [6.16, -10.68, 12.3], [-2.06, -1.19, 14.65], [-4.11, -4.75, 14.65], [-4.11, -2.37, 17.07], [0.0, -2.37, 17.07], [-6.17, -3.56, 18.6], [-2.06, -3.56, 18.6], [-2.06, -1.19, 20.12], [-4.11, -4.75, 20.12], [0.0, -2.37, 22.54], [-4.11, -2.37, 22.54], [-2.06, -3.57, 24.96], [-6.15, -3.57, 24.94], [-4.13, -4.77, 26.52], [-2.03, -1.18, 26.48], [-0.01, -2.37, 28.01], [2.04, -13.02, 27.95], [-2.28, -3.6, 30.33], [2.03, -10.7, 7.08], [-0.02, -11.87, 9.21], [2.07, -8.3, 9.21], [4.12, -9.49, 10.74], [-0.02, -9.5, 10.75], [2.06, -10.68, 12.29], [4.1, -7.12, 12.3], [2.06, -8.31, 14.65], [0.0, -11.87, 14.65], [0.0, -9.49, 17.07], [4.11, -9.49, 17.07], [-2.06, -10.68, 18.6], [2.06, -10.68, 18.6], [2.06, -8.31, 20.12], [0.0, -11.87, 20.12], [4.11, -9.49, 22.54], [0.0, -9.49, 22.54], [2.07, -10.68, 24.92], [-2.05, -10.68, 24.9], [0.01, -11.85, 26.46], [2.07, -8.29, 26.47], [4.15, -9.46, 27.92], [0.02, -9.49, 27.95], [2.29, -10.57, 30.32], [-3.25, -6.62, 43.32], [-3.25, -3.75, 43.32], [0.43, -1.63, 43.33], [-2.05, -8.75, 43.06], [1.09, -3.35, 42.71], [-2.09, -5.19, 42.71], [1.08, -7.03, 42.71], [-0.85, -3.66, 42.26], [-0.85, -6.71, 42.26], [1.79, -5.19, 42.27], [1.23, -3.13, 40.77], [-4.94, -3.69, 40.77], [-2.35, -5.19, 40.77], [-2.03, -8.75, 40.95], [-1.02, -7.01, 39.79], [2.13, -5.19, 39.78], [-1.02, -3.37, 39.79], [-4.08, -5.19, 39.78], [0.03, -5.19, 39.09], [-3.23, -3.72, 38.72], [-3.23, -6.67, 38.73], [0.39, -1.63, 38.72], [-1.17, -3.1, 37.25], [-1.17, -7.27, 37.27], [2.44, -5.19, 37.27], [0.07, -5.19, 36.72], [-3.06, -3.41, 36.74], [0.03, -1.63, 36.73], [-3.05, -6.97, 36.74], [-4.94, -3.72, 36.21], [1.24, -3.1, 36.19], [-2.37, -5.19, 36.22], [-2.9, -3.11, 34.79], [-2.9, -7.29, 34.8], [-0.34, -1.65, 34.79], [0.12, -5.17, 34.55], [1.08, -3.35, 33.63], [-2.04, -5.23, 33.77], [1.18, -6.94, 33.61], [-2.01, -8.73, 33.78], [-3.94, -5.13, 32.65], [-1.16, -7.19, 32.82], [-1.16, -3.19, 32.82], [2.41, -5.17, 32.77], [2.92, -10.18, 43.32], [2.91, -7.31, 43.32], [0.43, -8.75, 43.33], [-2.05, -1.63, 43.06], [1.09, -10.47, 42.71], [4.08, -8.75, 42.71], [-5.08, -3.47, 42.71], [-0.85, -10.78, 42.26], [5.31, -10.27, 42.26], [1.79, -12.31, 42.27], [1.23, -10.25, 40.77], [1.22, -7.25, 40.77], [3.82, -8.75, 40.77], [-2.03, -1.63, 40.95], [5.14, -10.57, 39.79], [2.13, -12.31, 39.78], [-1.02, -10.49, 39.79], [2.09, -8.75, 39.78], [0.03, -12.31, 39.09], [2.94, -7.28, 38.72], [2.94, -10.23, 38.73], [0.39, -8.75, 38.72], [-1.17, -10.23, 37.25], [4.99, -10.84, 37.26], [2.43, -12.31, 37.27], [0.02, -12.34, 36.72], [3.12, -6.97, 36.73], [0.03, -8.75, 36.74], [3.11, -10.53, 36.73], [1.24, -7.27, 36.21], [1.23, -10.23, 36.2], [3.79, -8.75, 36.18], [3.29, -6.65, 34.78], [3.31, -10.83, 34.77], [-0.31, -8.75, 34.8], [0.03, -12.35, 34.55], [0.96, -10.44, 33.76], [4.1, -8.88, 33.64], [-5.03, -3.42, 33.6], [-2.03, -1.66, 33.76], [2.06, -8.82, 32.66], [4.96, -10.82, 32.75], [-1.11, -10.18, 32.78], [2.4, -12.36, 32.74]], "largest_force_eV_per_A": 0.031}, "notes_on_the_results": {"warnings": ["Alone, the slab of RbLuSe₂ has states deep in its gap, as a face that isn't fully reconstructed does. Its bare levels, the dipole and the work may therefore be far from a real surface's, and so may the line-up where the crystals hardly bond.", "The Fermi level has reached r²SCAN's own valence band, whose carriers hold it back, so the barriers are less sure. The edges are read just behind the relaxed atoms.", "A negative barrier's size isn't reliable, since the edges were corrected after the charge had settled, and the k-mesh misses the band's extremum. It means that there is little or no barrier, and that the other is about the gap.", "The joined cell has rearranged, moving an atom of Rb in RbLuSe₂ by 2.5 Å, and another search could end elsewhere.", "Alone, the slab of RbLuSe₂ has rearranged, moving an atom of Rb by 2.5 Å, much as in the joined cell. Its bare levels are that slab's, and the work is measured against it."]}, "run_times": ["structure search with the learned potential PET-MAD and D3 (160 atoms): 736 s on 16 vCPUs (AMD EPYC).", "r²SCAN+rVV10 potentials and edges of a bulk crystal in our DFT code (4 atoms): 6 s on 16 vCPUs (AMD EPYC).", "HSE06 band edges of a bulk crystal in our DFT code (4 atoms): 39 s on 16 vCPUs (AMD EPYC).", "r²SCAN+rVV10 relaxation of a slab in our DFT code, 4 runs (72 to 160 atoms): 265 to 4,886 s each on 16 vCPUs (AMD EPYC).", "r²SCAN+rVV10 single point of a slab in our DFT code, 2 runs (160 atoms): 2,297 to 3,592 s each on 60 vCPUs (AMD EPYC, Intel Xeon).", "r²SCAN+rVV10 single point of a slab in our DFT code (72 atoms): 778 s on 16 vCPUs (AMD EPYC).", "r²SCAN+rVV10 relaxation of a slab in our DFT code, 2 runs (88 atoms): 68 to 85 s each on 16 vCPUs (AMD EPYC).", "r²SCAN+rVV10 single point of a slab in our DFT code, 2 runs (88 atoms): 115 to 144 s each on 16 vCPUs (AMD EPYC, Intel Xeon)."]}